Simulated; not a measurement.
{"formula": "CaLaAg", "space_group": "P-62m", "property": "Bader charges", "method": {"name": "r²SCAN, with Bader's analysis of the density", "program": "our DFT code", "known_error": "In our tests on over 100 crystals, our DFT code's and VASP's mean charges of an element differed by 0.01 e in the median, and by about 0.3 e at most, in perchlorates, where our DFT code's match a calculation with all the electrons."}, "notes": ["Sites are numbered by element in the order of the structure's list, and are given only where an element's atoms differ by 0.05 e or more.", "A Bader charge is not an oxidation state: in a salt it's usually smaller, and in an alloy it also counts how the atoms share the space.", "Our own script averages the atoms' charges, and gives any maximum of the density on a bond between two like atoms of a non-metal or metalloid to those atoms.", "Electrons between the atoms, as in an electride, count as an atom's unless the density has a maximum there.", "The remaining notes are on the crystal's structure and ground state.", "r²SCAN can give a metal moments that are too large, or that the real one lacks, and can choose the wrong order."], "caution": "The crystal's structure or ground state is in some doubt; see the notes after the results.", "values": {"mean_charges_e": {"Ca": 1.19, "La": 0.73, "Ag": -1.92}, "charges_of_unlike_sites_e": {"Ag1": -2.22, "Ag2": -1.76}, "mean_basin_volumes_Å3": {"Ca": 17.0, "La": 35.0, "Ag": 41.6}}, "structure": {"cell": {"a": 8.772, "c": 4.212}, "sites": [["Ca", "3f", 0.2527, 0, 0], ["La", "3g", 0.5972, 0, 0.5], ["Ag", "1b", 0, 0, 0.5], ["Ag", "2c", "1/3", "2/3", 0]], "relaxed_in": "r²SCAN", "starting_structure": "a guess, made by putting other elements into another crystal's structure, and relaxing or resizing it with learned potentials"}, "ground_state": {"method": "r²SCAN", "program": "our DFT code", "energy_above_hull_meV_per_atom": 85, "magnetic_order": "ferromagnetic", "kind_of_order_is_decided_in_this_method": false}, "notes_on_the_results": {"notes": ["The remaining notes are on the crystal's structure and ground state.", "The magnetic order is undecided, since the lowest states are too close to rank with confidence."]}, "run_times": {"this_property": ["Our DFT code, r²SCAN single point with Bader charges (9 atoms, 432 k-points, spin-polarised): 6.7 min on 16 vCPUs (Intel Xeon)."]}}